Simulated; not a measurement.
{"formula": "Ca3B2S6", "space_group": "C2/c", "property": "band gap", "method": {"name": "HSE06, without phonons or spin–orbit coupling, but for the values that name the coupling", "program": "dft", "known_error": "In our tests on 150 semiconductors to which it gave 1 to 4 eV, HSE06 missed the measured gap by 0.3 eV on average, and was up to about 1 eV too narrow in ionic ones."}, "notes": ["HSE06's band edges were sought on its k-mesh, at points where the ground state's bands lie at or near their edges, and where its own levels pointed to a narrower gap. So a place that symmetry doesn't fix is usually taken from those bands, and is only rough.", "Coordinates of k are in the reciprocal axes of the conventional cell."], "structure": {"cell": {"a": 9.696, "b": 6.46, "c": 14.965, "beta": 103.73}, "sites": [["Ca", "4e", 0, 0.0265, 0.25], ["Ca", "8f", 0.1627, 0.479, 0.5869], ["B", "8f", 0.1392, 0.3862, 0.8655], ["S", "8f", 0.0703, 0.1878, 0.9305], ["S", "8f", 0.1102, 0.346, 0.3941], ["S", "8f", 0.226, 0.2904, 0.7793]], "relaxed_in": "r²SCAN", "starting_structure": "a guess, made by putting other elements into another crystal's structure, and relaxing or resizing it with learned potentials"}, "values": {"band_gap_eV": 3.18, "gap_type": "indirect, but nearly direct", "valence_top_at": "Γ", "conduction_bottom_at": "near k = (0.67, 0, 0)", "least_direct_gap_eV": 3.2, "least_direct_gap_at": "near k = (0.54, 0, −0.59)", "band_gap_with_spin_orbit_eV": 3.18}, "ground_state": {"method": "r²SCAN", "program": "dft", "energy_above_hull_meV_per_atom": 35, "band_gap_eV": 2.55, "magnetic_order": "none"}, "notes_on_the_results": {"notes": ["Spin–orbit coupling doesn't change the gap in r²SCAN on this structure, and so is taken not to change HSE06's."]}, "run_times": {"this_property": ["HSE06 single point with band energies (22 atoms, 30 k-points, bands at 8 k-points): 59 s on 16 vCPUs (AMD EPYC).", "r²SCAN+SOC single point with band energies (22 atoms, 24 k-points, with a search for the band edges over many further k-points): 29 s on 16 vCPUs (AMD EPYC).", "Together these used 23 vCPU-minutes.", "Of these, the runs added for a study of the band edges with spin–orbit coupling (methods run: r²SCAN+SOC) used 7.7 vCPU-minutes.", "A calculation may also rest on runs that weren't added for it."]}}